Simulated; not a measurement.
{"material": "Pnma Fe₃C(010) on R-3m SrCN₂(11-20)", "family": "metals on semiconductors and insulators", "design": {"substrate": "SrCN2", "film": "Fe3C", "fit": 1}, "method": "One abrupt interface between two stoichiometric slabs in vacuum, at 0 K, with the film strained to the substrate. Indices are on the axes of each space group's standard setting. Each crystal was relaxed beforehand in r²SCAN+rVV10 in VASP. The learned potential PET-MAD ranked its faces and endings, and with D3 chose the arrangement, and but for magnetic metals and some other magnets set the film's thinning and inner displacements and each slab's far face, which DFT holds as they are. r²SCAN+rVV10 in our DFT code (PAW, 480 eV, dipole correction) relaxed up to 6 Å on each side of the interface, and the same atoms of each slab alone, for up to three pairs of endings. The values are those of the pair with the highest work of separation less the cost of its two cuts, which is the potential's less what the bare slabs gain in DFT. Band edges are those of the unstrained bulk crystals in HSE06, plus any spin–orbit shift from r²SCAN in VASP, lined up by the atoms' potentials in each slab's middle, and followed to the interface along any field there.", "check_against_measurements": {"summary": "The barriers were compared with published measurements on 249 pairs, whatever face was measured and with a pair's two barriers related by its measured gap, and were 0.45 eV off for electrons and 0.53 for holes (root mean square), with the largest misses on wide gaps. Their differences between two substrates under one metal beat predicting none, though for electrons only narrowly without the gaps of over 5 eV, but those between two metals on one substrate didn't: they were 0.44 eV off against 0.38, though 70% of those measured at 0.2 eV or more had the right sign. The works were compared with those of 62 pairs, mostly from liquid drops on ceramics or glass and then raised by 28% (the median by which the solid metals' calculated surface energies exceed their liquids' measured surface tensions), and were 0.76 J/m² too high on average, most of all on nitrides, SiC and diamond, and their differences were worse than predicting none (1.04 against 0.54 J/m²). The dipole is unchecked. Where two metals' barriers were calculated to differ by 0.65 eV or more, the measured difference was typically a third of that, so a ranking of metals is the calculation's, and may not hold in real contacts. The 25 electron barriers that were calculated at 0.6 eV or less, with 1.5 eV or more for holes, were 0.5 eV too low on average. About a fifth of the library was added after this comparison: most of its magnets, ordered alloys and semimetals, every crystal of over 24 atoms, and those with Pr, Nd or a noble gas. Eleven electron barriers with those metals, seven of them Cr's, were then 0.77 eV off, or 0.43 without Cr on BN, which was 2.2 eV too low. Three more were stopped unfinished.", "properties": {"electron barrier": {"bar": "missed, with an error in a change of substrate of 0.63 eV, against a bar of 0.40 and 1.31 for predicting no change", "least_change_taken_as_resolved": "0.65 eV"}, "hole barrier": {"bar": "missed, with an error in a change of substrate of 0.80 eV, against a bar of 0.40 and 1.71 for predicting no change", "least_change_taken_as_resolved": "0.8 eV"}}, "failed": {"a barrier's change between two metals on one substrate": "an error of 0.44 eV, against a bar of 0.40 and 0.38 for predicting no change", "work of separation": "an error in a change of 1.04 J/m², against a bar of 0.45 and 0.54 for predicting no change"}}, "known_limit": "Against measurements of liquid metals on crystals with a gap, this method's works of separation did worse than predicting no change. They are those of ideal, clean faces, and can be many times the measured ones, above all on diamond, SiC and nitrides. Our DFT code often warns that a k-mesh, which is shifted off Γ, lacks the crystal's symmetry. For 107 bulk crystals with that warning, the HSE06 gaps were within 0.1 eV of VASP's. Its effect on the slabs is untested.", "warnings": ["r²SCAN often makes a magnetic metal's moments too large, as it may Fe₃C's.", "Nothing tests how far the two crystals would react in time, or whether this interface could be grown. Other faces, endings or oxygen contents can give very different values."], "caution": "Some of these results are doubtful; see the notes after them.", "substrate": {"formula": "SrCN2", "space_group": "R-3m", "lattice_lengths_A": [3.952, 3.952, 15.122], "face": "(11-20)", "cells_in_the_ending": 1, "outer_planes_before_relaxing": "SrCN₂, SrCN₂ at 2.0 Å", "on_the_relaxed_bare_face": "each element's outermost atom lies at a depth of 0.0 Å for C, 0.0 Å for N and 0.0 Å for Sr", "hse06_gap_eV": 4.41, "r2scan_rvv10_gap_without_spin_orbit_coupling_eV": 3.46, "spin_orbit_coupling_included": true, "bare_ionisation_energy_eV": 4.82, "bare_electron_affinity_eV": 0.41}, "film": {"formula": "Fe3C", "space_group": "Pnma", "lattice_lengths_A": [5.168, 6.52, 4.538], "face": "(010)", "cells_in_the_ending": 1, "outer_planes_before_relaxing": "Fe₂C₂, Fe₂ at 1.2 Å, Fe₂ at 2.0 Å", "on_the_relaxed_bare_face": "each element's outermost atom lies at a depth of 0.0 Å for Fe and 0.2 Å for C", "note": "The lattice lengths are the unstrained crystal's, and the bare levels the strained film's.", "bare_work_function_eV": 4.21}, "fit": "3 cells of Fe₃C(010) on 2 of SrCN₂(11-20), with [10-1] along [1-100], in 69.0 Å² and 176 atoms; the film is strained by +0.1% and −2.0% in the plane and +1.1% along its normal", "values": {"electron_barrier_eV": 1.99, "hole_barrier_eV": 2.42, "work_of_separation_J_per_m2": 0.91, "shortest_distance_across_A": 2.02, "interface_dipole_eV": 1.8}, "standard_errors": {}, "definitions": {"electron_barrier_eV": "The substrate's conduction edge less the Fermi level.", "hole_barrier_eV": "The Fermi level less the substrate's valence edge.", "work_of_separation_J_per_m2": "The energy to part the interface into two relaxed slabs, with the film still strained.", "shortest_distance_across_A": "The shortest distance between an atom of the substrate and one of the film.", "interface_dipole_eV": "How far joining raises the film's levels against the substrate's, from where a common vacuum level puts them."}, "search": ["the learned potential PET-MAD, with D3's dispersion, relaxed 30 placings of 3 pairs of endings, and has a work of separation of 1.18 J/m² for this one", "SrCN₂ ends, before relaxing and in one cell of its face, in SrCN₂, SrCN₂ at 2.0 Å", "Fe₃C ends, before relaxing and in one cell of its face, in Fe₂C₂, Fe₂ at 1.2 Å, Fe₂ at 2.0 Å", "the potential has no spin, and was given Cr in place of Fe", "in the search, magnetic Fe₃C kept its bulk's structure throughout"], "other_endings": ["in the same DFT with Fe₃C ending in Fe₂, Fe₂C₂ at 1.2 Å, Fe₂ at 2.5 Å, which ranks 0.49 J/m² behind: electron barrier 1.67 eV, hole barrier 2.74 eV, dipole +2.13 eV and work of separation 1.15 J/m², with a bare work function of 4.22 eV for Fe₃C and Fe–N nearest across (its joined cell's furthest atom, of N, moved 0.96 Å)", "in the same DFT with Fe₃C ending in Fe₂, Fe₂ at 0.8 Å, Fe₂C₂ at 2.0 Å, which ranks 0.62 J/m² behind: electron barrier 1.34 eV, hole barrier 3.07 eV, dipole +2.62 eV and work of separation 0.98 J/m², with a bare work function of 4.38 eV for Fe₃C and Fe–N nearest across (its joined cell's furthest atom, of Sr, moved 2.10 Å; less sure, for a rearranged joined cell and an unsettled relaxation)"], "bonding": "shortest distance across 2.02 Å (Fe–N, the film's atom first); contacts within 1.17 times their covalent radii and 0.7 Å of both atoms' shortest: Fe–N 4.3 per nm² at 2.02–2.35 Å, C–Sr 2.9 per nm² at 2.78–2.97 Å, Fe–Sr 5.8 per nm² at 3.06–3.51 Å", "magnetism": ["bulk Fe₃C is ferromagnetic, with 2.4 to 2.5 µB on Fe and 7.0 µB for each formula unit, which came lowest from 7 collinear starts in VASP's r²SCAN before it was relaxed, by 139 meV for each magnetic atom; longer and non-collinear orders weren't tried, and the real crystal's may differ", "in our DFT code's spheres, which differ from VASP's, its magnetic atoms nearest the interface have 2.2 to 2.6 µB on Fe, against 2.4 to 2.5 µB on Fe at the bare face; inside the slab they have 2.2 to 2.4 µB on Fe", "with spins started as in the bulk, the joined cell has 170.7 µB, and its parts 171.0"], "moments_of_the_structures_atoms_bohr_magnetons": [-0.0, -0.0, 0.0, 0.0, 0.0, -0.0, -0.0, -0.0, 0.0, -0.0, -0.0, 0.0, -0.0, -0.0, 0.0, -0.0, 0.0, 0.0, -0.0, -0.0, -0.0, 0.0, 0.0, 0.0, 0.0, 0.0, 0.0, -0.0, -0.0, 0.0, 0.0, 0.0, 0.0, 0.0, 0.0, 0.0, 0.0, 0.01, 0.03, 0.02, 0.0, -0.0, -0.0, -0.0, 0.0, 0.0, 0.0, -0.0, 0.0, 0.0, -0.0, 0.0, 0.0, -0.0, 0.0, 0.0, 0.0, -0.0, -0.0, 0.0, 0.0, 0.0, 0.0, 0.0, 0.0, -0.0, 0.0, 0.0, 0.0, -0.0, 0.0, 0.0, 0.0, 0.0, 0.0, 0.0, 0.01, 0.01, 0.02, 0.02, 3.08, 3.09, 2.45, 2.49, 2.37, 2.31, -0.17, -0.17, 2.29, 2.26, 2.29, 2.27, 2.42, 2.36, -0.18, -0.18, 2.29, 2.24, 2.28, 2.25, 2.47, 2.41, -0.17, -0.15, 2.14, 2.17, 2.06, 2.08, 2.27, 2.59, -0.18, -0.15, 3.08, 3.09, 2.44, 2.49, 2.37, 2.31, -0.17, -0.17, 2.29, 2.26, 2.29, 2.27, 2.42, 2.36, -0.18, -0.17, 2.3, 2.27, 2.26, 2.24, 2.52, 2.41, -0.17, -0.16, 2.21, 2.19, 2.05, 2.09, 2.36, 2.2, -0.16, -0.16, 3.08, 3.09, 2.44, 2.49, 2.37, 2.31, -0.17, -0.17, 2.29, 2.26, 2.29, 2.27, 2.43, 2.37, -0.18, -0.17, 2.32, 2.25, 2.3, 2.23, 2.46, 2.38, -0.17, -0.16, 2.24, 2.13, 2.02, 2.12, 2.55, 2.63, -0.15, -0.17], "structure": {"cell_A": [[-2.823, 6.236, 0.0], [-8.243, -6.236, 0.0], [0.0, 0.0, 46.08]], "symbols": "Sr C N N Sr C N N Sr C N N Sr C N N Sr C N N Sr C N N Sr C N N Sr C N N Sr C N N Sr C N N Sr C N N Sr C N N Sr C N N Sr C N N Sr C N N Sr C N N Sr C N N Sr C N N Sr C N N Sr C N N Fe Fe Fe Fe Fe Fe C C Fe Fe Fe Fe Fe Fe C C Fe Fe Fe Fe Fe Fe C C Fe Fe Fe Fe Fe Fe C C Fe Fe Fe Fe Fe Fe C C Fe Fe Fe Fe Fe Fe C C Fe Fe Fe Fe Fe Fe C C Fe Fe Fe Fe Fe Fe C C Fe Fe Fe Fe Fe Fe C C Fe Fe Fe Fe Fe Fe C C Fe Fe Fe Fe Fe Fe C C Fe Fe Fe Fe Fe Fe C C", "substrate_atoms": 80, "positions_from_the_learned_potential_A": [[-9.63, -3.11, 7.16], [-2.75, 0.01, 7.07], [-1.73, 0.7, 7.08], [-9.29, -0.68, 7.1], [-11.06, 0.0, 8.88], [-6.87, -3.12, 8.99], [-3.05, 3.63, 8.97], [-7.99, -3.63, 8.99], [-9.65, -3.12, 10.98], [-2.76, -0.0, 10.93], [-1.64, 0.5, 10.93], [-9.42, -0.5, 10.94], [-8.24, -6.24, 12.93], [-6.89, -3.12, 12.93], [-3.06, 3.63, 12.93], [-8.01, -3.63, 12.93], [-1.41, 3.12, 14.91], [-2.77, 0.0, 14.91], [-1.64, 0.51, 14.91], [-9.42, -0.51, 14.91], [-0.0, 0.0, 16.88], [-6.89, -3.12, 16.88], [-3.06, 3.63, 16.88], [-8.01, -3.63, 16.88], [-1.41, 3.12, 18.86], [-2.77, 0.0, 18.86], [-1.64, 0.51, 18.86], [-9.42, -0.51, 18.86], [-8.25, -6.15, 20.78], [-6.9, -3.11, 21.03], [-3.14, 3.74, 20.75], [-8.07, -3.52, 21.05], [-1.73, 3.26, 22.8], [-2.71, 0.01, 22.83], [-1.67, 0.66, 22.79], [-9.4, -0.39, 22.78], [-5.44, -0.41, 24.7], [-4.04, 3.91, 24.78], [-3.79, 4.92, 25.49], [-8.32, -2.97, 24.89], [-6.92, 3.13, 7.16], [-8.28, 0.01, 7.07], [-7.27, 0.7, 7.08], [-3.76, -0.68, 7.1], [-5.52, 0.0, 8.88], [-4.16, 3.12, 8.99], [-5.76, -2.6, 8.97], [-5.28, 2.61, 8.99], [-6.94, 3.12, 10.98], [-8.3, -0.0, 10.93], [-7.17, 0.5, 10.93], [-3.89, -0.5, 10.94], [-5.53, 0.0, 12.93], [-4.18, 3.12, 12.93], [-5.77, -2.61, 12.93], [-5.3, 2.61, 12.93], [-4.12, -3.12, 14.91], [-8.3, 0.0, 14.91], [-7.18, 0.51, 14.91], [-3.89, -0.51, 14.91], [-5.53, 0.0, 16.88], [-4.18, 3.12, 16.88], [-5.77, -2.61, 16.88], [-5.3, 2.61, 16.88], [-4.12, -3.12, 18.86], [-8.3, 0.0, 18.86], [-7.18, 0.51, 18.86], [-3.89, -0.51, 18.86], [-5.51, -0.07, 20.81], [-4.21, 3.13, 20.77], [-5.74, -2.71, 21.0], [-5.28, 2.53, 20.8], [-6.73, 3.0, 22.85], [-8.24, -0.01, 22.84], [-7.08, 0.39, 22.91], [-3.76, -0.63, 22.84], [-8.06, -5.53, 24.52], [-7.09, -2.93, 24.84], [-5.86, -2.94, 24.79], [-4.26, 3.0, 24.02], [-3.82, 3.48, 39.01], [-3.62, -2.44, 39.01], [-3.41, -0.05, 38.2], [-0.78, -0.37, 38.2], [-4.95, -1.85, 36.96], [-5.14, 4.07, 36.96], [-1.99, 0.67, 36.96], [-3.18, 4.31, 36.96], [-0.78, -0.37, 35.72], [-3.41, -0.05, 35.72], [-3.62, -2.44, 34.91], [-3.82, 3.48, 34.91], [-10.52, -0.96, 33.66], [-2.09, -0.65, 33.66], [-5.24, 2.75, 33.66], [-4.05, -0.89, 33.66], [-3.82, 3.48, 32.42], [-3.62, -2.44, 32.42], [-3.41, -0.05, 31.61], [-0.78, -0.37, 31.61], [-4.95, -1.85, 30.37], [-5.14, 4.07, 30.37], [-1.99, 0.67, 30.37], [-3.18, 4.31, 30.37], [-0.78, -0.37, 29.13], [-3.41, -0.05, 29.13], [-3.62, -2.44, 28.32], [-3.82, 3.48, 28.32], [-10.52, -0.96, 27.08], [-2.09, -0.65, 27.08], [-5.24, 2.75, 27.08], [-4.05, -0.89, 27.08], [-5.62, -0.68, 39.01], [-8.25, -0.37, 39.01], [-8.04, 2.02, 38.2], [-5.41, 1.71, 38.2], [-9.58, 0.23, 36.96], [-6.95, -0.08, 36.96], [-6.62, 2.75, 36.96], [-4.98, 0.15, 36.96], [-5.41, 1.71, 35.72], [-8.04, 2.02, 35.72], [-8.25, -0.37, 34.91], [-5.62, -0.68, 34.91], [-4.09, 1.11, 33.66], [-6.72, 1.43, 33.66], [-7.04, -1.41, 33.66], [-8.68, 1.19, 33.66], [-5.62, -0.68, 32.42], [-8.25, -0.37, 32.42], [-8.04, 2.02, 31.61], [-5.41, 1.71, 31.61], [-9.58, 0.23, 30.37], [-6.95, -0.08, 30.37], [-6.62, 2.75, 30.37], [-4.98, 0.15, 30.37], [-5.41, 1.71, 29.13], [-8.04, 2.02, 29.13], [-8.25, -0.37, 28.32], [-5.62, -0.68, 28.32], [-4.09, 1.11, 27.08], [-6.72, 1.43, 27.08], [-7.04, -1.41, 27.08], [-8.68, 1.19, 27.08], [-7.43, -4.83, 39.01], [-1.82, 1.71, 39.01], [-9.85, -2.13, 38.2], [-7.22, -2.44, 38.2], [-3.14, 2.31, 36.96], [-8.76, -4.24, 36.96], [-8.43, -1.4, 36.96], [-6.79, -4.0, 36.96], [-7.22, -2.44, 35.72], [-9.85, -2.13, 35.72], [-1.82, 1.71, 34.91], [-7.43, -4.83, 34.91], [-5.89, -3.04, 33.66], [-8.52, -2.73, 33.66], [-0.61, 0.67, 33.66], [-2.24, 3.27, 33.66], [-7.43, -4.83, 32.42], [-1.82, 1.71, 32.42], [-9.85, -2.13, 31.61], [-7.22, -2.44, 31.61], [-3.14, 2.31, 30.37], [-8.76, -4.24, 30.37], [-8.43, -1.4, 30.37], [-6.79, -4.0, 30.37], [-7.22, -2.44, 29.13], [-9.85, -2.13, 29.13], [-1.82, 1.71, 28.32], [-7.43, -4.83, 28.32], [-5.89, -3.04, 27.08], [-8.52, -2.73, 27.08], [-0.61, 0.67, 27.08], [-2.24, 3.27, 27.08]], "relaxed_positions_A": [[-9.63, -3.11, 7.16], [-2.75, 0.01, 7.07], [-1.73, 0.7, 7.08], [-9.29, -0.68, 7.1], [-11.06, 0.0, 8.88], [-6.87, -3.12, 8.99], [-3.05, 3.63, 8.97], [-7.99, -3.63, 8.99], [-9.65, -3.12, 10.98], [-2.76, -0.0, 10.93], [-1.64, 0.5, 10.93], [-9.42, -0.5, 10.94], [-8.24, -6.24, 12.93], [-6.89, -3.12, 12.93], [-3.06, 3.63, 12.93], [-8.01, -3.63, 12.93], [-1.41, 3.12, 14.91], [-2.77, 0.0, 14.91], [-1.64, 0.51, 14.91], [-9.42, -0.51, 14.91], [0.0, 0.0, 16.88], [-6.89, -3.12, 16.88], [-3.06, 3.63, 16.88], [-8.01, -3.63, 16.88], [-1.41, 3.12, 18.86], [-2.77, 0.0, 18.86], [-1.64, 0.51, 18.86], [-9.42, -0.51, 18.86], [-8.22, -6.12, 20.82], [-6.93, -3.09, 20.95], [-3.15, 3.76, 20.76], [-8.1, -3.48, 20.98], [-1.8, 3.25, 22.9], [-2.66, 0.05, 22.74], [-1.62, 0.69, 22.78], [-9.41, -0.38, 22.82], [-5.24, -0.06, 24.67], [-4.31, 3.69, 24.63], [-4.15, 4.81, 25.12], [-8.22, -3.07, 24.76], [-6.92, 3.13, 7.16], [-8.28, 0.01, 7.07], [-7.27, 0.7, 7.08], [-3.76, -0.68, 7.1], [-5.52, 0.0, 8.88], [-4.16, 3.12, 8.99], [-5.76, -2.6, 8.97], [-5.28, 2.61, 8.99], [-6.94, 3.12, 10.98], [-8.3, -0.0, 10.93], [-7.17, 0.5, 10.93], [-3.89, -0.5, 10.94], [-5.53, 0.0, 12.93], [-4.18, 3.12, 12.93], [-5.77, -2.61, 12.93], [-5.3, 2.61, 12.93], [-4.12, -3.12, 14.91], [-8.3, 0.0, 14.91], [-7.18, 0.51, 14.91], [-3.89, -0.51, 14.91], [-5.53, 0.0, 16.88], [-4.18, 3.12, 16.88], [-5.77, -2.61, 16.88], [-5.3, 2.61, 16.88], [-4.12, -3.12, 18.86], [-8.3, 0.0, 18.86], [-7.18, 0.51, 18.86], [-3.89, -0.51, 18.86], [-5.53, -0.07, 20.83], [-4.22, 3.15, 20.76], [-5.76, -2.7, 20.91], [-5.28, 2.53, 20.75], [-6.78, 3.05, 22.84], [-8.24, 0.01, 22.87], [-7.08, 0.43, 22.92], [-3.72, -0.59, 22.69], [-8.08, -5.64, 24.67], [-7.01, -2.83, 24.65], [-5.8, -2.62, 24.63], [-4.43, 2.59, 24.1], [-3.84, 3.37, 38.96], [-3.65, -2.55, 38.96], [-3.44, -0.16, 38.15], [-0.8, -0.47, 38.15], [-4.97, -1.95, 36.91], [-5.17, 3.97, 36.91], [-2.01, 0.57, 36.91], [-3.2, 4.2, 36.91], [-0.8, -0.47, 35.67], [-3.44, -0.16, 35.67], [-3.65, -2.55, 34.86], [-3.84, 3.37, 34.86], [-10.54, -1.07, 33.62], [-2.11, -0.76, 33.62], [-5.26, 2.64, 33.62], [-4.07, -0.99, 33.62], [-3.84, 3.37, 32.37], [-3.65, -2.55, 32.37], [-3.44, -0.16, 31.58], [-0.78, -0.46, 31.6], [-4.96, -1.89, 30.21], [-5.2, 4.01, 30.3], [-2.0, 0.61, 30.46], [-3.21, 4.25, 30.34], [-0.84, -0.37, 29.16], [-3.38, -0.04, 29.14], [-3.62, -2.36, 28.05], [-3.8, 3.54, 28.25], [-10.41, -0.96, 27.26], [-2.02, -0.72, 26.88], [-5.22, 2.66, 27.36], [-3.91, -0.65, 27.25], [-5.64, -0.78, 38.96], [-8.28, -0.47, 38.96], [-8.07, 1.92, 38.15], [-5.43, 1.6, 38.15], [-9.6, 0.12, 36.91], [-6.97, -0.19, 36.91], [-6.64, 2.65, 36.91], [-5.01, 0.05, 36.91], [-5.43, 1.6, 35.67], [-8.07, 1.92, 35.67], [-8.28, -0.47, 34.86], [-5.64, -0.78, 34.86], [-4.11, 1.01, 33.62], [-6.74, 1.32, 33.62], [-7.07, -1.51, 33.62], [-8.7, 1.09, 33.62], [-5.64, -0.78, 32.37], [-8.28, -0.47, 32.37], [-8.08, 1.92, 31.56], [-5.42, 1.62, 31.61], [-9.58, 0.18, 30.18], [-6.99, -0.16, 30.25], [-6.64, 2.69, 30.47], [-5.01, 0.08, 30.35], [-5.43, 1.71, 29.19], [-8.0, 2.07, 29.12], [-8.22, -0.31, 27.99], [-5.61, -0.62, 28.12], [-3.94, 1.26, 27.18], [-6.65, 1.48, 27.14], [-7.02, -1.54, 27.29], [-8.54, 1.38, 27.21], [-7.45, -4.94, 38.96], [-1.84, 1.61, 38.96], [-9.87, -2.24, 38.15], [-7.24, -2.55, 38.15], [-3.16, 2.2, 36.91], [-8.78, -4.35, 36.91], [-8.45, -1.51, 36.91], [-6.81, -4.11, 36.91], [-7.24, -2.55, 35.67], [-9.87, -2.24, 35.67], [-1.84, 1.61, 34.86], [-7.45, -4.94, 34.86], [-5.92, -3.15, 33.62], [-8.54, -2.83, 33.62], [-0.63, 0.57, 33.62], [-2.27, 3.16, 33.62], [-7.45, -4.94, 32.37], [-1.84, 1.61, 32.37], [-9.87, -2.24, 31.59], [-7.22, -2.54, 31.57], [-3.14, 2.25, 30.25], [-8.77, -4.31, 30.29], [-8.44, -1.47, 30.46], [-6.81, -4.05, 30.3], [-7.28, -2.46, 29.08], [-9.8, -2.15, 29.18], [-1.75, 1.72, 28.1], [-7.37, -4.77, 28.12], [-5.75, -2.94, 26.95], [-8.53, -2.68, 26.85], [-0.57, 0.49, 27.35], [-2.15, 3.38, 27.33]], "largest_force_eV_per_A": 0.057}, "notes_on_the_results": {"warnings": ["The joined cell has rearranged, moving an atom of N in SrCN₂ by 1.7 Å, and another search could end elsewhere."]}, "run_times": ["structure search with the learned potential PET-MAD and D3 (176 atoms): 595 s on 16 vCPUs (AMD EPYC).", "r²SCAN+rVV10 potentials and edges of a bulk crystal in our DFT code (4 atoms): 8 s on 16 vCPUs (AMD EPYC).", "HSE06 band edges of a bulk crystal in our DFT code (4 atoms): 6 s on 16 vCPUs (AMD EPYC).", "r²SCAN+rVV10 relaxation of a slab in our DFT code, 6 runs (80 to 176 atoms): 397 to 3,979 s each on 16 vCPUs (Intel Xeon).", "r²SCAN+rVV10 single point of a slab in our DFT code, 3 runs (176 atoms): 389 to 504 s each on 60 vCPUs (AMD EPYC, Intel Xeon).", "r²SCAN+rVV10 single point of a slab in our DFT code, 4 runs (80 to 96 atoms): 100 to 430 s each on 16 vCPUs (Intel Xeon).", "r²SCAN+rVV10 relaxation of a slab in our DFT code, 3 runs (176 atoms): 1,927 to 3,000 s each on 60 vCPUs (Intel Xeon)."]}